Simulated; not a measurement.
{"property": "segregation of a dopant, solute or vacancy to a planar fault", "host": "Rh", "host_structure": "fcc", "fault": "top of the slip by 1/6[1 1 -2] on (1 1 1)", "guest": "V on a site of Rh", "series": ["Guests on sites of Rh at the top of the slip by 1/6[1 1 -2] on (1 1 1) in fcc Rh"], "definition": "A segregation energy is that of the cell with the guest at a site, less that with it at the reference, 9.9 Å from the fault's middle. A negative one means that the fault binds the guest. The crystal has slipped by 0.56 of the vector, where its energy is highest, so a negative one lowers the barrier to slip.", "method": "r²SCAN, with plane waves and PAW, in a fixed periodic cell of 120 sites, in which the faults lie 22 Å apart and the guest 9.3 Å from its images. The learned potential PET-MAD, which knows no charge, relaxed 15 starts, with the guest or its neighbours pushed off each site. r²SCAN relaxed every atom, from each ideal site, keeping each start's symmetry, with each atomic plane's centre held sideways. The plane waves faded out smoothly about a cutoff of 450 eV, with Gaussian smearing of 0.2 eV, and energies are taken to zero width. It was relaxed on 4×4×1 k-points, and its energy is on 7×7×2. The DFT code's search for lower electronic states ran on each final structure, on the coarser mesh, and included magnetic ones. PBEsol and RPBE repeated the main sites as single points on r²SCAN's structures, at 360 and 360 eV. The structures were scaled by 0.995 for PBEsol and 1.014 for RPBE, which brings the pure host to that functional's own volume. There is no spin–orbit coupling, and no vibration or temperature. Neighbours are listed out to 3.28 Å, or to 1.22 times the nearest one's distance if that is more.", "known_errors": "These segregation energies haven't been checked against measurements. Wider or longer cells, or denser k-meshes, moved the energies of ten substitutional solutes in nonmagnetic elemental metals by 0.005 eV (5%) on average, and at most by 0.02. Larger cells weren't tried in compounds. A search with three times the starts and no symmetry changed one of 13 cases drawn at random, none of them an interstitial, by over 0.01 eV. That was Ni in TiN, by 0.06, which can leave its site in several directions. A metal's expansion is an estimate, corrected by the finer mesh's stress and a guessed stiffness, and can differ by 0.05 Å from its relaxed structure's.", "segregation_energy_on_the_site_nearest_the_fault's_middle_eV": {"r2SCAN": 0.075, "PBEsol": 0.065, "RPBE": 0.066}, "agreement": "The methods agree on the sign. They span 0.01, or 15% of their mean size.", "lowest_site_near_the_fault": {"height_ang": -3.32, "segregation_energy_eV": {"r2SCAN": -0.13, "PBEsol": -0.124, "RPBE": -0.115}}, "sites": [{"height_ang": -1.14, "segregation_energy_eV": {"r2SCAN": 0.075, "PBEsol": 0.065, "RPBE": 0.066}, "r2SCAN": {"without_the_guest": {"neighbours_ang": "2 Rh at 2.649, 3 Rh at 2.680, 6 Rh at 2.688, 1 Rh at 3.193", "bader_charge_e": -0.01}, "neighbours_ang": "2 Rh at 2.597, 2 Rh at 2.628, 3 Rh at 2.641, 2 Rh at 2.662, 2 Rh at 2.670, 1 Rh at 3.179", "move_off_the_site_ang": 0.02, "bader_charge_e": 1.29, "segregation_on_the_coarser_mesh_eV": 0.054}}, {"height_ang": -3.32, "segregation_energy_eV": {"r2SCAN": -0.13, "PBEsol": -0.124, "RPBE": -0.115}, "r2SCAN": {"without_the_guest": {"neighbours_ang": "3 Rh at 2.680, 9 Rh at 2.687", "bader_charge_e": 0.01}, "neighbours_ang": "2 Rh at 2.609, 1 Rh at 2.620, 2 Rh at 2.635, 2 Rh at 2.654, 2 Rh at 2.658, 2 Rh at 2.684, 1 Rh at 2.702", "move_off_the_site_ang": 0.05, "bader_charge_e": 1.3, "segregation_on_the_coarser_mesh_eV": -0.143}}, {"height_ang": -5.52, "segregation_energy_eV": {"r2SCAN": 0.001}, "r2SCAN": {"without_the_guest": {"neighbours_ang": "12 Rh at 2.687", "bader_charge_e": 0.0}, "neighbours_ang": "5 Rh at 2.649, 7 Rh at 2.653", "move_off_the_site_ang": 0.0, "bader_charge_e": 1.3, "segregation_on_the_coarser_mesh_eV": 0.001}}, {"height_ang": -7.71, "segregation_energy_eV": {"r2SCAN": 0.015}, "r2SCAN": {"without_the_guest": {"neighbours_ang": "12 Rh at 2.688", "bader_charge_e": 0.0}, "neighbours_ang": "8 Rh at 2.650, 4 Rh at 2.655", "move_off_the_site_ang": 0.0, "bader_charge_e": 1.3, "segregation_on_the_coarser_mesh_eV": 0.017}}, {"height_ang": -9.91, "role": "the reference", "stands_at_eV": 0.0, "r2SCAN": {"without_the_guest": {"neighbours_ang": "12 Rh at 2.688", "bader_charge_e": 0.0}, "neighbours_ang": "8 Rh at 2.650, 4 Rh at 2.655", "move_off_the_site_ang": 0.0, "bader_charge_e": 1.3}}], "change_in_the_fault's_energy_for_each_percent_of_those_sites_mJ_per_m2": {"about": "It's an estimate for dilute guests spread at random, with no segregation. One part sums the energies on the 6 atomic planes of Rh nearest the fault, and is uncertain by about 2.3, from the reference alone. The other is from the fault's own stress, as each per cent changes the lattice by −0.024%, taken as alike along all axes.", "r2SCAN": -2.7, "its_parts": {"from_the_sites": -2.7, "from_the_lattice": 0.1}}, "relaxation_volume_at_the_reference_from_the_cell's_pressure_r2SCAN_ang3": -1.0, "clean_fault_r2SCAN": {"energy_mJ_per_m2": 496, "expansion_along_the_normal_ang": 0.06, "volume_for_each_site_ang3": 13.77}, "perfect_crystal_r2SCAN": {"space_group": "Fm-3m (225)", "unstrained_cell_to_which_the_indices_refer": {"a_ang": 3.801, "b_ang": 3.801, "c_ang": 3.801, "alpha": 90.0, "beta": 90.0, "gamma": 90.0}, "bulk_modulus_at_fixed_shape_and_sites_GPa": 281}, "structures_r2SCAN": {"about": "The atoms are those nearest the guest, in Å from it, with z along the fault's normal.", "cell_ang": [[8.063, -4.655, 0.0], [0.0, 9.311, 0.0], [-0.591, 1.21, 22.007]], "at_a_height_of_-1.14_ang": ["V 0.000 0.000 0.000", "Rh -0.566 1.214 2.224", "Rh 0.767 -1.096 2.227", "Rh -2.628 0.019 -0.010", "Rh -1.301 -2.284 -0.010", "Rh 1.335 -0.756 -2.149", "Rh -1.312 -0.756 -2.164", "Rh 0.011 1.536 -2.150", "Rh 2.661 0.009 0.001", "Rh 1.337 2.302 0.001", "Rh 1.342 -2.306 -0.014", "Rh -1.328 2.317 -0.017", "Rh -1.925 -1.111 2.273", "Rh 2.111 1.220 2.286", "Rh 0.014 -3.099 -2.187", "Rh -2.679 1.564 -2.188", "Rh 2.703 1.561 -2.175", "Rh -0.582 -3.440 2.276", "Rh -3.271 1.218 2.277", "Rh 3.453 -1.108 2.275", "Rh 0.766 3.546 2.275", "Rh -0.576 -0.331 4.441", "Rh 2.102 -3.432 2.270", "Rh -1.921 3.538 2.270", "Rh -2.674 -3.089 -2.180", "Rh -4.012 -2.316 0.008", "Rh -1.329 0.784 -4.371", "Rh 0.013 -1.541 -4.371", "Rh 1.356 0.784 -4.367", "Rh 0.010 -4.645 -0.001"], "at_the_reference": ["V 0.000 0.000 0.000", "Rh -1.325 -2.293 0.001", "Rh 1.325 2.295 0.000", "Rh 2.650 0.001 0.002", "Rh 1.326 -2.294 0.002", "Rh -2.651 0.001 0.000", "Rh -1.325 2.296 -0.001", "Rh 1.326 -0.764 -2.166", "Rh -1.326 -0.765 -2.166", "Rh 0.000 -1.531 2.168", "Rh -1.326 0.766 2.168", "Rh 0.001 1.533 -2.167", "Rh 1.327 0.767 2.169", "Rh 0.000 -3.104 -2.190", "Rh 2.690 1.553 -2.190", "Rh -2.689 -1.551 2.192", "Rh 2.689 -1.552 2.192", "Rh -2.689 1.553 -2.191", "Rh 0.000 3.106 2.192", "Rh 1.342 0.775 -4.382", "Rh 0.000 -1.548 -4.382", "Rh -1.341 -0.773 4.384", "Rh -1.342 0.775 -4.383", "Rh 0.000 1.550 4.384", "Rh -2.687 -3.100 -2.190", "Rh 4.029 -0.777 -2.190", "Rh 1.342 -0.774 4.385", "Rh 2.688 -3.100 -2.190", "Rh 2.688 3.101 2.191", "Rh -1.341 3.879 -2.190"]}, "run_times": ["r²SCAN relaxation of the perfect crystal, in the DFT code (1 atoms): 13 s on 8 vCPUs (AMD EPYC).", "r²SCAN single points of the perfect crystal, in the DFT code (10 atoms): 175 s on 8 vCPUs (AMD EPYC).", "r²SCAN relaxations and single points along a slip, in the DFT code, 2 runs (10 atoms): 179 to 1,861 s each on 16 vCPUs (AMD EPYC).", "a search of a guest's sites and forms on the learned potential PET-MAD (120 atoms): 45 s on 16 vCPUs (AMD EPYC).", "r²SCAN runs of the wide cell without a guest, in the DFT code, 2 runs (120 atoms): 201 to 1,125 s each on 16 vCPUs (AMD EPYC).", "r²SCAN relaxation and single point of a guest at one site, in the DFT code (120 atoms): 3,980 s on 32 vCPUs (Intel Xeon).", "r²SCAN relaxation and single point of a guest at one site, in the DFT code, 5 runs (120 atoms): 2,376 to 6,260 s each on 16 vCPUs (AMD EPYC 9755, Intel Xeon, Intel Xeon 6975P-C).", "PBEsol search for the perfect crystal's volume, in the DFT code (1 atoms): 7 s on 8 vCPUs (AMD EPYC).", "PBEsol single points on r²SCAN's structures, in the DFT code, 3 runs (120 atoms): 1,229 to 2,342 s each on 16 vCPUs (Intel Xeon, Intel Xeon 6975P-C).", "RPBE search for the perfect crystal's volume, in the DFT code (1 atoms): 8 s on 8 vCPUs (AMD EPYC).", "RPBE single points on r²SCAN's structures, in the DFT code, 3 runs (120 atoms): 680 to 1,796 s each on 16 vCPUs (AMD EPYC, Intel Xeon)."]}